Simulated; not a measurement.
{"formula": "Rb2UO2Se2", "space_group": "C2/m", "property": "effective masses", "method": {"name": "r²SCAN+rVV10 without spin–orbit coupling or phonons, as the bare bands' conductivity masses, averaged over each edge's carriers at 300 K", "program": "The DFT code and BoltzTraP2 26.3.1"}, "notes": ["A carrier's mass is the harmonic mean over directions.", "The distance to the next band is the least at one k-point, among the states within 0.1 eV of the edge.", "Values are capped at 50 mₑ. A heavier mass is only rough, and the interpolation's noise can make it far too light.", "In reality an actinide's 5f bands are much changed by spin–orbit coupling and by correlation, which are left out, so the figures for any edge that is made of them are only a rough guide.", "Coordinates of k are in the reciprocal axes of the conventional cell.", "The remaining notes are on the crystal's structure and ground state.", "The gap in r²SCAN+rVV10 is typically 20 to 30% too narrow, by our tests.", "With spin–orbit coupling a gap in r²SCAN+rVV10 is usually too narrow, so it needn't be nearer the real one than the gap without."], "caution": "Some of these results are doubtful; see the notes after them.", "structure": {"cell": {"a": 13.059, "b": 4.236, "c": 7.732, "beta": 120.48}, "sites": [["Rb", "4i", 0.1804, 0, 0.7055], ["U", "2a", 0, 0, 0], ["O", "4i", 0.1557, 0, 0.0688], ["Se", "4i", 0.4559, 0, 0.724]], "relaxed_in": "r²SCAN+rVV10", "starting_structure": "a guess, made by putting other elements into another crystal's structure, and relaxing or resizing it with learned potentials"}, "values": {"electron_mass_mₑ": 9.5, "electron_masses_by_direction_mₑ": {"along b": 3.3, "at 10° from c": "over 50", "at 10° from the normal to the bc plane": "over 50"}, "electron_density_of_states_mass_mₑ": 25, "effective_density_of_conduction_states_at_300_K_per_cm3": 3.1e+21, "conduction_bottom_at": "zone-boundary point k = (0.5, 0.5, −0.5)", "distance_to_the_next_conduction_band_eV": 0.0, "hole_mass_mₑ": 4.1, "hole_masses_by_direction_mₑ": {"at 3° from c": 2.8, "at 3° from the normal to the bc plane": 5.4, "along b": 5.5}, "hole_density_of_states_mass_mₑ": 7.6, "effective_density_of_valence_states_at_300_K_per_cm3": 5.2e+20, "valence_top_at": "zone-boundary point k = (0, 0, 0.5)", "distance_to_the_next_valence_band_eV": 0.15}, "ground_state": {"method": "r²SCAN+rVV10", "program": "dft", "energy_above_hull_meV_per_atom": 0, "magnetic_order": "none"}, "notes_on_the_results": {"notes": ["Electrons, whose edge lies at the zone-boundary point k = (0.5, 0.5, −0.5): 3.29 mₑ along b, 110 at 10° from c and 330 at 10° from the normal to the bc plane, with a harmonic mean of 9.51. Their density-of-states mass, with all bands and valleys, is 25.0 mₑ. At the edge's own wavevector, the next band lies 0.05 eV higher. Among the states within 0.1 eV of the edge, that vertical distance falls to zero."], "on_the_method": {"known_error": "We have no test on bands as narrow as its electrons' and holes', whose masses depend strongly on the functional, and whose real carriers often hop as small polarons."}}, "run_times": {"this_property": ["r²SCAN+rVV10 single point with band energies, 2 runs (7 atoms, 48 k-points): 9 s (bands at 1 k-point) and 12 s (bands at 85 k-points) on 4 vCPUs (AMD EPYC).", "r²SCAN+rVV10 single point with band energies, 4 runs (7 atoms, 48 k-points): from 7 s (bands at 272 k-points) to 12 s (bands at 320 k-points) on 16 vCPUs (AMD EPYC), summing to 38 s.", "BoltzTraP2, band interpolation and Boltzmann transport (7 atoms, 7 bands, 614 irreducible k-points): 9 s on 4 vCPUs (Intel Xeon).", "Together these used 12 vCPU-minutes."]}}